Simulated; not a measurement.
{"material": "amorphous Ge₂₂S₇₈", "family": "chalcogenide glasses", "design": {"Ge": 22, "As": 0, "Sb": 0, "Si": 0, "Ga": 0, "chalcogens": {"S": 100}}, "nominal_atomic_percent": {"Ge": 22, "S": 78.0}, "method": "One small cell of this glass, which a learned potential quenched from the melt. r²SCAN-D3 in the DFT code relaxed the atoms without spin, in a cell whose volume the potential had set, and HSE06 was run on the result. A gap lies between a cell's highest filled and lowest empty levels at Γ. The gap without tail states leaves about four orbitals per hundred atoms out of each band. The formation energy is from the elements' crystals, with no correction. The quench is many orders of magnitude faster than any real melt's, and the glass has no hydrogen or pores, so a deposited film may be denser or lighter. This composition may crystallise or unmix when it is really melted. In tests r²SCAN-D3 lowered the potential's resting cells by 20 to 75 meV/atom, so the potential's structures are approximate.", "check_against_measurements": "None of these values has been checked against measurements.", "atoms_in_the_cell": {"Ge": 18, "S": 63}, "shows_crystalline_order": false, "formation_energy_ev_per_atom": -0.173, "r2scan_gap_ev": 1.911, "r2scan_gap_without_tail_states_ev": 2.549, "hse06_gap_ev": 2.711, "hse06_gap_without_tail_states_ev": 3.328, "relaxation": {"converged": true, "steps": 29, "energy_change_ev": -2.154, "largest_force_left_ev_per_angstrom": 0.054}, "structure_from_the_learned_potential": {"cubic_cell_side_angstrom": 13.452, "positions_angstrom": {"Ge": [[2.468, 5.317, 12.874], [10.489, 8.925, 13.176], [7.616, 9.152, 9.271], [1.069, 11.506, 11.361], [10.959, 2.979, 12.588], [12.024, 7.394, 6.419], [4.588, 13.389, 5.089], [6.517, 12.175, 7.847], [8.769, 6.963, 7.075], [0.332, 11.612, 8.031], [0.454, 10.121, 5.428], [12.927, 10.82, 0.907], [10.821, 7.874, 9.611], [10.738, 4.884, 1.772], [10.152, 5.131, 4.684], [2.27, 0.202, 9.946], [0.255, 3.39, 1.121], [2.981, 6.072, 10.141]], "S": [[5.127, 7.944, 2.418], [12.782, 5.414, 1.026], [11.413, 7.479, 11.734], [1.254, 10.191, 13.141], [11.877, 5.188, 6.104], [1.202, 6.487, 11.438], [10.092, 8.423, 6.015], [10.501, 3.345, 3.394], [4.16, 8.804, 4.026], [12.305, 11.392, 6.347], [9.486, 4.422, 0.003], [1.078, 0.282, 8.054], [0.938, 0.259, 11.752], [1.84, 3.187, 13.028], [2.53, 6.257, 1.448], [11.087, 1.03, 9.996], [2.091, 5.786, 7.045], [5.378, 0.824, 10.9], [6.384, 2.347, 11.822], [4.987, 3.094, 1.225], [4.442, 12.628, 7.18], [8.519, 8.143, 0.486], [5.878, 4.288, 2.647], [3.582, 7.182, 7.105], [6.32, 10.924, 9.686], [5.471, 10.185, 4.735], [3.827, 1.804, 9.918], [12.772, 7.81, 8.478], [4.381, 5.359, 11.722], [2.39, 1.514, 2.996], [3.013, 11.559, 10.246], [12.237, 3.977, 11.01], [11.537, 12.216, 13.282], [7.282, 9.027, 12.57], [8.246, 5.185, 5.826], [1.116, 3.136, 3.193], [3.676, 7.895, 9.052], [7.229, 7.718, 10.978], [6.195, 1.475, 4.761], [12.854, 10.945, 9.975], [5.353, 3.118, 5.669], [9.759, 9.818, 9.306], [3.685, 7.912, 0.987], [11.846, 8.979, 1.506], [1.479, 10.901, 3.562], [5.149, 11.848, 3.546], [2.498, 0.763, 4.907], [2.483, 4.499, 8.619], [11.761, 2.849, 9.339], [7.971, 11.505, 6.27], [6.458, 1.935, 0.373], [4.53, 4.268, 4.191], [6.903, 8.116, 7.436], [7.823, 0.524, 8.2], [9.599, 6.117, 8.971], [1.836, 10.184, 7.19], [12.162, 1.838, 0.654], [0.001, 12.053, 2.713], [13.4, 8.053, 4.789], [10.079, 11.022, 12.466], [10.045, 6.613, 3.002], [9.729, 1.458, 11.479], [9.164, 13.123, 6.849]]}}, "structure_relaxed_by_dft": {"cubic_cell_side_angstrom": 13.452, "positions_angstrom": {"Ge": [[2.357, 5.56, 12.985], [10.378, 9.145, 13.043], [7.405, 9.404, 9.264], [1.091, 11.471, 11.318], [11.09, 2.789, 12.767], [11.8, 7.392, 6.481], [4.611, 13.174, 4.577], [6.717, 12.353, 7.349], [8.502, 7.093, 7.138], [0.668, 11.707, 7.942], [0.529, 10.079, 5.46], [12.844, 10.836, 0.914], [10.592, 7.9, 9.683], [10.502, 4.74, 2.021], [9.771, 5.164, 4.785], [2.745, 13.391, 10.053], [0.203, 3.488, 1.496], [2.915, 5.885, 10.15]], "S": [[5.409, 7.868, 1.811], [12.631, 5.419, 1.779], [11.238, 7.512, 11.766], [0.874, 9.978, 12.927], [11.589, 5.216, 6.079], [1.234, 6.649, 11.389], [9.893, 8.43, 6.046], [10.062, 3.268, 3.654], [5.44, 8.718, 3.699], [12.641, 11.69, 6.236], [9.542, 4.211, 0.103], [1.664, 0.261, 8.105], [1.359, 0.184, 11.808], [1.622, 3.466, 13.24], [2.368, 6.708, 1.458], [10.934, 1.134, 9.972], [2.186, 5.247, 7.069], [5.787, 0.429, 11.503], [6.415, 1.876, 12.734], [4.721, 3.832, 1.369], [4.696, 12.06, 6.507], [8.299, 8.683, 0.337], [5.844, 4.495, 2.963], [3.864, 6.403, 7.07], [6.459, 11.396, 9.357], [6.39, 10.521, 3.439], [4.587, 1.194, 9.934], [12.522, 7.794, 8.543], [4.247, 5.244, 11.831], [2.412, 1.491, 2.799], [3.079, 11.185, 10.323], [12.495, 3.563, 11.17], [11.432, 12.327, 0.056], [7.044, 9.657, 12.513], [7.88, 5.328, 5.95], [1.382, 3.214, 3.372], [3.526, 7.537, 8.782], [6.512, 8.337, 11.018], [6.231, 1.218, 4.292], [12.951, 11.196, 9.765], [5.849, 2.674, 5.652], [9.588, 9.875, 9.418], [3.599, 8.3, 0.975], [11.581, 9.088, 1.474], [1.576, 10.56, 3.509], [5.008, 11.876, 2.754], [2.495, 0.492, 4.616], [2.527, 4.13, 8.784], [11.271, 3.102, 9.562], [8.484, 11.825, 6.094], [5.07, 1.878, 0.922], [4.677, 4.04, 4.594], [6.715, 8.376, 7.409], [7.692, 0.899, 7.748], [9.227, 6.257, 9.069], [1.959, 10.06, 7.155], [12.205, 1.86, 1.042], [0.3, 11.921, 2.65], [13.221, 8.061, 4.921], [10.595, 11.146, 12.031], [9.637, 6.533, 3.014], [9.752, 1.343, 11.661], [9.412, 13.176, 7.425]]}}, "run_times": ["a learned potential's quench at 0.5 K/ps in LAMMPS, 4 melts to a run, 4 runs (400 atoms): 5,302 to 5,501 s each on 4 vCPUs (AMD EPYC).", "a learned potential's quench of 6 small cells in LAMMPS (81 atoms): 240 s on 4 vCPUs (AMD EPYC).", "r²SCAN-D3 relaxation, 6 runs (79 to 81 atoms): 55 to 340 s each on 16 vCPUs (AMD EPYC, Intel Xeon).", "r²SCAN-D3 single point, 6 runs (79 to 81 atoms): 6 to 8 s each on 16 vCPUs (AMD EPYC).", "HSE06 single point, 6 runs (79 to 81 atoms): 17 to 58 s each on 16 vCPUs (AMD EPYC, Intel Xeon)."]}